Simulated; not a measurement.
{"material": "I4₁/amd Mo₂N(100) on Pnma MgB₄(100)", "family": "metals on semiconductors and insulators", "design": {"substrate": "MgB4", "film": "Mo2N", "fit": 1}, "method": "One abrupt interface between two stoichiometric slabs in vacuum, at 0 K, with the film strained to the substrate. Indices are on the axes of each space group's standard setting. Each crystal was relaxed beforehand in r²SCAN+rVV10 in VASP. The learned potential PET-MAD ranked its faces and endings, and with D3 chose the arrangement, and but for magnetic metals and some other magnets set the film's thinning and inner displacements and each slab's far face, which DFT holds as they are. r²SCAN+rVV10 in our DFT code (PAW, 480 eV, dipole correction) relaxed up to 6 Å on each side of the interface, and the same atoms of each slab alone, for up to three pairs of endings. The values are those of the pair with the highest work of separation less the cost of its two cuts, which is the potential's. Band edges are those of the unstrained bulk crystals in HSE06, plus any spin–orbit shift, lined up by the atoms' potentials in each slab's middle, and followed to the interface along any field there. A bare slab's levels follow its field only until a band edge reaches the Fermi level, but the dipole follows it all the way, as the joined cell's levels do.", "check_against_measurements": {"summary": "The barriers were compared with published measurements on 249 pairs, whatever face was measured and with a pair's two barriers related by its measured gap, and were 0.45 eV off for electrons and 0.53 for holes (root mean square), with the largest misses on wide gaps. Their differences between two substrates under one metal beat predicting none, though for electrons only narrowly without the gaps of over 5 eV, but those between two metals on one substrate didn't: they were 0.44 eV off against 0.38, though 70% of those measured at 0.2 eV or more had the right sign. The works were compared with those of 62 pairs, mostly from liquid drops on ceramics or glass and then raised by 28% (the median by which the solid metals' calculated surface energies exceed their liquids' measured surface tensions), and were 0.76 J/m² too high on average, most of all on nitrides, SiC and diamond, and their differences were worse than predicting none (1.04 against 0.54 J/m²). The dipole is unchecked. Where two metals' barriers were calculated to differ by 0.65 eV or more, the measured difference was typically a third of that, so a ranking of metals is the calculation's, and may not hold in real contacts. The 25 electron barriers that were calculated at 0.6 eV or less, with 1.5 eV or more for holes, were 0.5 eV too low on average. About a fifth of the library was added after this comparison: most of its magnets, ordered alloys and semimetals, every crystal of over 24 atoms, and those with Pr, Nd or a noble gas. Eleven electron barriers with those metals, seven of them Cr's, were then 0.77 eV off, or 0.43 without Cr on BN, which was 2.2 eV too low. Three more were stopped unfinished.", "properties": {"electron barrier": {"bar": "missed, with an error in a change of substrate of 0.63 eV, against a bar of 0.40 and 1.31 for predicting no change", "least_change_taken_as_resolved": "0.65 eV"}, "hole barrier": {"bar": "missed, with an error in a change of substrate of 0.80 eV, against a bar of 0.40 and 1.71 for predicting no change", "least_change_taken_as_resolved": "0.8 eV"}}, "failed": {"a barrier's change between two metals on one substrate": "an error of 0.44 eV, against a bar of 0.40 and 0.38 for predicting no change", "work of separation": "an error in a change of 1.04 J/m², against a bar of 0.45 and 0.54 for predicting no change"}}, "known_limit": "Against measurements of liquid metals on crystals with a gap, this method's works of separation did worse than predicting no change. They are those of ideal, clean faces, and can be many times the measured ones, above all on diamond, SiC and nitrides.", "warnings": ["Nothing tests how far the two crystals would react in time, or whether this interface could be grown. Other faces, endings or oxygen contents can give very different values."], "caution": "Some of these results are doubtful; see the notes after them.", "substrate": {"formula": "MgB4", "space_group": "Pnma", "lattice_lengths_A": [5.467, 4.377, 7.393], "face": "(100)", "cells_in_the_ending": 1, "outer_planes_before_relaxing": "MgB, B₂ at 0.5 Å, B at 1.0 Å, B at 1.3 Å", "on_the_relaxed_bare_face": "each element's outermost atom lies at a depth of 0.0 Å for B and 0.1 Å for Mg", "hse06_gap_eV": 0.66, "r2scan_rvv10_gap_without_spin_orbit_coupling_eV": 0.44, "spin_orbit_coupling_included": false, "bare_ionisation_energy_eV": null, "bare_electron_affinity_eV": null}, "film": {"formula": "Mo2N", "space_group": "I4_1/amd", "lattice_lengths_A": [4.255, 4.255, 7.913], "face": "(100)", "cells_in_the_ending": 1, "outer_planes_before_relaxing": "Mo₄N₂, Mo₄N₂ at 2.1 Å", "on_the_relaxed_bare_face": "each element's outermost atom lies at a depth of 0.0 Å for N and 0.2 Å for Mo", "note": "The lattice lengths are the unstrained crystal's, and the bare levels the strained film's.", "bare_work_function_eV": 4.15}, "fit": "2 cells of Mo₂N(100) on 2 of MgB₄(100), with [011] along [011], in 64.7 Å² and 232 atoms; the film is strained by +1.1% and −5.0% in the plane and +1.9% along its normal", "values": {"electron_barrier_eV": 0.96, "hole_barrier_eV": -0.3, "work_of_separation_J_per_m2": 2.12, "shortest_distance_across_A": 1.57, "interface_dipole_eV": 0.83}, "standard_errors": {"electron_barrier_eV": 0.3, "hole_barrier_eV": 0.3, "interface_dipole_eV": 0.3}, "definitions": {"electron_barrier_eV": "The substrate's conduction edge less the Fermi level.", "hole_barrier_eV": "The Fermi level less the substrate's valence edge.", "work_of_separation_J_per_m2": "The energy to part the interface into two relaxed slabs, with the film still strained.", "shortest_distance_across_A": "The shortest distance between an atom of the substrate and one of the film.", "interface_dipole_eV": "How far joining raises the film's levels against the substrate's, from where a common vacuum level puts them.", "standard_errors": "Rough allowances for tied endings, a field in a slab, charge in r²SCAN's bands or a semimetal's gap on the k-mesh. They aren't statistical, and leave out the method's own error."}, "search": ["the learned potential PET-MAD, with D3's dispersion, relaxed 32 placings, and has a work of separation of 2.28 J/m² for this one", "MgB₄ ends, before relaxing and in one cell of its face, in MgB, B₂ at 0.5 Å, B at 1.0 Å, B at 1.3 Å", "Mo₂N ends, before relaxing and in one cell of its face, in Mo₄N₂, Mo₄N₂ at 2.1 Å"], "other_endings": [], "bonding": "shortest distance across 1.57 Å (N–B, the film's atom first); contacts within 1.17 times their covalent radii and 0.7 Å of both atoms' shortest: N–B 1.5 per nm² at 1.57 Å, N–Mg 1.5 per nm² at 2.12 Å, Mo–B 21.6 per nm² at 2.16–2.75 Å, Mo–Mg 3.1 per nm² at 2.59–2.97 Å", "structure": {"cell_A": [[4.377, 7.393, 0.0], [-4.377, 7.393, 0.0], [0.0, 0.0, 48.0]], "symbols": "Mg B B B B B B B B Mg Mg B B B B B B B B Mg Mg B B B B B B B B Mg Mg B B B B B B B B Mg Mg B B B B B B B B Mg Mg B B B B B B B B Mg Mg B B B B B B B B Mg Mg B B B B B B B B Mg Mg B B B B B B B B Mg Mg B B B B B B B B Mg Mg B B B B B B B B Mg Mg B B B B B B B B Mg Mg B B B B B B B B Mg Mg B B B B B B B B Mg Mg B B B B B B B B Mg Mg B B B B B B B B Mg Mo Mo Mo Mo N N Mo Mo Mo Mo N N Mo Mo Mo Mo N N Mo Mo Mo Mo N N Mo Mo Mo Mo N N Mo Mo Mo Mo N N Mo Mo Mo Mo N N Mo Mo Mo Mo N N Mo Mo Mo Mo N N Mo Mo Mo Mo N N Mo Mo Mo Mo N N Mo Mo Mo Mo N N", "substrate_atoms": 160, "positions_from_the_learned_potential_A": [[1.1, 6.39, 7.31], [1.09, 2.84, 7.31], [0.28, 4.25, 7.34], [1.9, 4.25, 7.34], [-3.28, 8.63, 7.8], [-1.1, 12.44, 7.78], [-0.26, 7.94, 8.56], [-1.93, 7.94, 8.56], [3.28, 6.38, 8.85], [-1.1, 10.11, 8.53], [1.1, 4.65, 9.61], [-3.28, 8.48, 9.63], [0.25, 6.91, 9.94], [1.93, 6.91, 9.93], [1.09, 2.53, 10.5], [3.28, 6.22, 10.71], [-0.26, 10.62, 11.22], [-1.93, 10.62, 11.22], [-1.09, 12.18, 11.68], [-1.09, 8.42, 11.72], [1.09, 6.37, 12.21], [1.09, 2.6, 12.25], [0.25, 4.16, 12.69], [1.93, 4.16, 12.69], [-3.28, 8.52, 13.17], [-1.09, 12.22, 13.49], [-0.25, 7.86, 13.97], [-1.93, 7.86, 13.97], [3.28, 6.3, 14.41], [-1.09, 10.06, 14.45], [1.09, 4.72, 14.94], [-3.28, 8.49, 14.98], [0.25, 6.93, 15.43], [1.93, 6.93, 15.43], [1.09, 2.57, 15.9], [3.28, 6.27, 16.23], [-0.25, 10.63, 16.7], [-1.93, 10.63, 16.7], [-1.09, 12.18, 17.15], [-1.09, 8.42, 17.19], [1.09, 6.37, 17.68], [1.09, 2.6, 17.72], [0.25, 4.16, 18.16], [1.93, 4.16, 18.16], [-3.28, 8.52, 18.64], [-1.09, 12.22, 18.96], [-0.25, 7.86, 19.44], [-1.93, 7.86, 19.44], [3.28, 6.3, 19.88], [-1.09, 10.06, 19.92], [1.09, 4.72, 20.41], [-3.28, 8.49, 20.45], [0.25, 6.93, 20.9], [1.93, 6.93, 20.9], [1.09, 2.57, 21.37], [3.28, 6.27, 21.69], [-0.25, 10.63, 22.17], [-1.93, 10.63, 22.17], [-1.09, 12.18, 22.61], [-1.09, 8.42, 22.66], [1.1, 6.4, 23.2], [1.09, 2.63, 23.23], [0.26, 4.19, 23.63], [1.93, 4.2, 23.62], [-3.29, 8.57, 24.18], [-1.09, 12.26, 24.37], [-0.25, 7.89, 24.98], [-1.94, 7.89, 24.96], [3.28, 6.27, 25.31], [-1.13, 10.1, 25.01], [0.94, 4.67, 26.08], [-3.34, 8.43, 26.03], [0.27, 6.86, 26.37], [1.92, 6.79, 26.32], [1.03, 2.48, 27.07], [3.29, 6.16, 27.15], [-0.28, 10.62, 27.15], [-1.89, 10.66, 27.16], [-1.03, 11.98, 27.91], [-1.15, 8.52, 27.4], [-3.28, 6.39, 7.31], [1.09, 10.24, 7.31], [0.28, 11.64, 7.34], [-2.47, 4.25, 7.34], [1.09, 8.63, 7.8], [-1.1, 5.04, 7.78], [-0.26, 0.55, 8.56], [2.45, 7.94, 8.56], [-1.1, 6.38, 8.85], [-1.1, 2.72, 8.53], [1.1, 12.04, 9.61], [1.09, 8.48, 9.63], [0.25, 14.3, 9.94], [-2.44, 6.91, 9.93], [1.09, 9.92, 10.5], [-1.1, 6.22, 10.71], [-0.26, 3.22, 11.22], [2.45, 10.62, 11.22], [-1.09, 4.79, 11.68], [3.28, 8.42, 11.72], [-3.28, 6.37, 12.21], [1.09, 10.0, 12.25], [0.25, 11.55, 12.69], [-2.44, 4.16, 12.69], [1.09, 8.52, 13.17], [-1.09, 4.82, 13.49], [-0.25, 0.46, 13.97], [2.44, 7.86, 13.97], [-1.09, 6.3, 14.41], [-1.09, 2.67, 14.45], [1.09, 12.12, 14.94], [1.09, 8.49, 14.98], [0.25, 14.32, 15.43], [-2.44, 6.93, 15.43], [1.09, 9.96, 15.9], [-1.09, 6.27, 16.23], [-0.25, 3.23, 16.7], [2.44, 10.63, 16.7], [-1.09, 4.79, 17.15], [3.28, 8.42, 17.19], [-3.28, 6.37, 17.68], [1.09, 10.0, 17.72], [0.25, 11.55, 18.16], [-2.44, 4.16, 18.16], [1.09, 8.52, 18.64], [-1.09, 4.82, 18.96], [-0.25, 0.46, 19.44], [2.44, 7.86, 19.44], [-1.09, 6.3, 19.88], [-1.09, 2.67, 19.92], [1.09, 12.12, 20.41], [1.09, 8.49, 20.45], [0.25, 14.32, 20.9], [-2.44, 6.93, 20.9], [1.09, 9.96, 21.37], [-1.09, 6.27, 21.69], [-0.25, 3.23, 22.17], [2.44, 10.63, 22.17], [-1.09, 4.79, 22.61], [3.28, 8.42, 22.66], [-3.29, 6.4, 23.2], [1.1, 10.02, 23.23], [0.26, 11.59, 23.63], [-2.45, 4.19, 23.64], [1.09, 8.57, 24.2], [-1.09, 4.85, 24.43], [-0.26, 0.46, 24.94], [2.44, 7.83, 24.93], [-1.08, 6.33, 25.31], [-1.14, 2.69, 25.21], [1.23, 12.08, 26.14], [1.16, 8.42, 26.06], [0.27, 14.2, 26.31], [-2.46, 6.88, 26.32], [1.15, 9.86, 27.09], [-1.12, 6.24, 27.15], [-0.25, 3.17, 28.02], [2.36, 10.64, 28.19], [-1.26, 4.84, 28.05], [3.27, 8.37, 27.42], [0.61, 2.44, 40.39], [-0.05, 14.41, 40.39], [-0.92, 8.98, 40.24], [-0.71, 11.57, 40.25], [-0.42, 4.33, 40.69], [0.98, 12.51, 40.69], [0.77, 9.93, 38.23], [-2.39, 10.61, 38.24], [3.41, 8.93, 38.41], [-0.66, 4.21, 38.41], [-0.58, 11.63, 38.23], [1.14, 5.22, 38.23], [0.69, 2.48, 36.1], [-0.12, 14.37, 36.1], [-0.95, 8.94, 36.11], [-0.67, 11.6, 36.1], [-0.54, 4.25, 36.21], [1.11, 12.59, 36.21], [0.67, 9.87, 34.02], [-2.3, 10.67, 33.99], [3.41, 8.93, 34.03], [-0.67, 4.21, 34.04], [-0.55, 11.65, 33.86], [1.11, 5.2, 33.93], [0.74, 2.49, 31.92], [-0.24, 14.28, 31.83], [-1.03, 8.9, 31.59], [-0.66, 11.58, 31.51], [-0.58, 4.23, 32.03], [1.1, 12.59, 31.9], [0.64, 9.83, 29.53], [1.84, 3.17, 29.28], [3.31, 9.04, 29.92], [-0.53, 4.19, 29.99], [-0.61, 11.69, 29.39], [1.17, 5.19, 29.55], [-1.58, 6.13, 40.39], [2.14, 10.72, 40.39], [1.27, 5.28, 40.24], [1.48, 7.87, 40.25], [-2.61, 8.03, 40.69], [3.17, 8.81, 40.69], [2.96, 6.23, 38.23], [-0.21, 6.92, 38.24], [1.23, 12.63, 38.41], [-2.85, 7.91, 38.41], [1.61, 7.93, 38.23], [-1.05, 8.91, 38.23], [-1.5, 6.18, 36.1], [2.07, 10.67, 36.1], [1.24, 5.24, 36.11], [1.52, 7.91, 36.1], [-2.73, 7.95, 36.21], [3.3, 8.9, 36.21], [2.88, 6.18, 34.05], [-0.13, 6.97, 33.98], [1.21, 12.62, 34.02], [-2.86, 7.9, 34.02], [1.64, 7.95, 33.93], [-1.09, 8.88, 33.89], [-1.47, 6.21, 31.82], [1.96, 10.63, 31.86], [1.22, 5.27, 31.68], [1.48, 7.94, 31.6], [-2.81, 7.9, 31.91], [3.28, 8.88, 31.97], [2.93, 6.3, 29.6], [-0.27, 6.76, 29.51], [1.3, 12.51, 29.77], [-2.96, 7.84, 29.88], [1.56, 7.92, 29.49], [-1.18, 8.76, 29.48]], "relaxed_positions_A": [[1.1, 6.39, 7.31], [1.09, 2.84, 7.31], [0.28, 4.25, 7.34], [1.9, 4.25, 7.34], [-3.28, 8.63, 7.8], [-1.1, 12.44, 7.78], [-0.26, 7.94, 8.56], [-1.93, 7.94, 8.56], [3.28, 6.38, 8.85], [-1.1, 10.11, 8.53], [1.1, 4.65, 9.61], [-3.28, 8.48, 9.63], [0.25, 6.91, 9.94], [1.93, 6.91, 9.93], [1.09, 2.53, 10.5], [3.28, 6.22, 10.71], [-0.26, 10.62, 11.22], [-1.93, 10.62, 11.22], [-1.09, 12.18, 11.68], [-1.09, 8.42, 11.72], [1.09, 6.37, 12.21], [1.09, 2.6, 12.25], [0.25, 4.16, 12.69], [1.93, 4.16, 12.69], [-3.28, 8.52, 13.17], [-1.09, 12.22, 13.49], [-0.25, 7.86, 13.97], [-1.93, 7.86, 13.97], [3.28, 6.3, 14.41], [-1.09, 10.06, 14.45], [1.09, 4.72, 14.94], [-3.28, 8.49, 14.98], [0.25, 6.93, 15.43], [1.93, 6.93, 15.43], [1.09, 2.57, 15.9], [3.28, 6.27, 16.23], [-0.25, 10.63, 16.7], [-1.93, 10.63, 16.7], [-1.09, 12.18, 17.15], [-1.09, 8.42, 17.19], [1.09, 6.37, 17.68], [1.09, 2.6, 17.72], [0.25, 4.16, 18.16], [1.93, 4.16, 18.16], [-3.28, 8.52, 18.64], [-1.09, 12.22, 18.96], [-0.25, 7.86, 19.44], [-1.93, 7.86, 19.44], [3.28, 6.3, 19.88], [-1.09, 10.06, 19.92], [1.09, 4.72, 20.41], [-3.28, 8.49, 20.45], [0.25, 6.93, 20.9], [1.93, 6.93, 20.9], [1.09, 2.57, 21.37], [3.28, 6.27, 21.69], [-0.25, 10.63, 22.17], [-1.93, 10.63, 22.17], [-1.09, 12.18, 22.61], [-1.09, 8.42, 22.66], [1.11, 6.37, 23.2], [1.09, 2.63, 23.2], [0.26, 4.19, 23.63], [1.93, 4.19, 23.62], [-3.29, 8.58, 24.16], [-1.09, 12.25, 24.37], [-0.24, 7.89, 24.95], [-1.94, 7.9, 24.95], [3.29, 6.26, 25.29], [-1.12, 10.12, 25.04], [0.87, 4.68, 26.18], [-3.33, 8.44, 26.0], [0.27, 6.86, 26.34], [1.92, 6.78, 26.31], [1.03, 2.48, 27.04], [3.3, 6.16, 27.13], [-0.24, 10.62, 27.16], [-1.87, 10.65, 27.2], [-0.92, 11.98, 27.93], [-1.05, 8.52, 27.49], [-3.28, 6.39, 7.31], [1.09, 10.24, 7.31], [0.28, 11.64, 7.34], [-2.47, 4.25, 7.34], [1.09, 8.63, 7.8], [-1.1, 5.04, 7.78], [-0.26, 0.55, 8.56], [2.45, 7.94, 8.56], [-1.1, 6.38, 8.85], [-1.1, 2.72, 8.53], [1.1, 12.04, 9.61], [1.09, 8.48, 9.63], [0.25, 14.3, 9.94], [-2.44, 6.91, 9.93], [1.09, 9.92, 10.5], [-1.1, 6.22, 10.71], [-0.26, 3.22, 11.22], [2.45, 10.62, 11.22], [-1.09, 4.79, 11.68], [3.28, 8.42, 11.72], [-3.28, 6.37, 12.21], [1.09, 10.0, 12.25], [0.25, 11.55, 12.69], [-2.44, 4.16, 12.69], [1.09, 8.52, 13.17], [-1.09, 4.82, 13.49], [-0.25, 0.46, 13.97], [2.44, 7.86, 13.97], [-1.09, 6.3, 14.41], [-1.09, 2.67, 14.45], [1.09, 12.12, 14.94], [1.09, 8.49, 14.98], [0.25, 14.32, 15.43], [-2.44, 6.93, 15.43], [1.09, 9.96, 15.9], [-1.09, 6.27, 16.23], [-0.25, 3.23, 16.7], [2.44, 10.63, 16.7], [-1.09, 4.79, 17.15], [3.28, 8.42, 17.19], [-3.28, 6.37, 17.68], [1.09, 10.0, 17.72], [0.25, 11.55, 18.16], [-2.44, 4.16, 18.16], [1.09, 8.52, 18.64], [-1.09, 4.82, 18.96], [-0.25, 0.46, 19.44], [2.44, 7.86, 19.44], [-1.09, 6.3, 19.88], [-1.09, 2.67, 19.92], [1.09, 12.12, 20.41], [1.09, 8.49, 20.45], [0.25, 14.32, 20.9], [-2.44, 6.93, 20.9], [1.09, 9.96, 21.37], [-1.09, 6.27, 21.69], [-0.25, 3.23, 22.17], [2.44, 10.63, 22.17], [-1.09, 4.79, 22.61], [3.28, 8.42, 22.66], [-3.31, 6.37, 23.23], [1.1, 10.02, 23.21], [0.25, 11.58, 23.62], [-2.46, 4.19, 23.63], [1.1, 8.56, 24.17], [-1.1, 4.85, 24.42], [-0.25, 0.45, 24.92], [2.44, 7.81, 24.92], [-1.09, 6.34, 25.3], [-1.21, 2.69, 25.18], [1.3, 12.11, 26.35], [1.16, 8.4, 26.03], [0.27, 14.21, 26.27], [-2.46, 6.91, 26.32], [1.17, 9.82, 27.08], [-1.12, 6.23, 27.15], [-0.24, 3.2, 27.98], [2.39, 10.6, 28.12], [-1.22, 4.77, 28.0], [3.28, 8.39, 27.39], [0.68, 2.46, 40.43], [0.03, 14.44, 40.43], [-0.84, 9.0, 40.28], [-0.63, 11.59, 40.29], [-0.34, 4.35, 40.73], [1.06, 12.53, 40.73], [0.85, 9.95, 38.28], [-2.32, 10.64, 38.28], [3.49, 8.95, 38.45], [-0.58, 4.24, 38.45], [-0.5, 11.65, 38.27], [1.22, 5.24, 38.27], [0.77, 2.5, 36.14], [-0.04, 14.39, 36.14], [-0.87, 8.96, 36.15], [-0.59, 11.63, 36.14], [-0.47, 4.27, 36.25], [1.18, 12.61, 36.25], [0.74, 9.89, 34.02], [-2.22, 10.68, 34.02], [3.5, 8.96, 34.03], [-0.58, 4.21, 34.06], [-0.47, 11.69, 33.92], [1.19, 5.21, 33.98], [0.8, 2.53, 31.98], [-0.11, 14.33, 31.81], [-0.87, 8.95, 31.71], [-0.6, 11.58, 31.58], [-0.49, 4.29, 32.02], [1.2, 12.56, 31.85], [0.73, 9.84, 29.61], [1.92, 3.21, 29.28], [3.5, 9.08, 29.87], [-0.42, 4.25, 29.97], [-0.54, 11.71, 29.43], [1.29, 5.27, 29.62], [-1.5, 6.15, 40.43], [2.21, 10.74, 40.43], [1.35, 5.3, 40.28], [1.55, 7.9, 40.29], [-2.53, 8.05, 40.73], [3.25, 8.84, 40.73], [3.04, 6.25, 38.28], [-0.13, 6.94, 38.28], [1.3, 12.65, 38.45], [-2.77, 7.93, 38.45], [1.69, 7.95, 38.27], [-0.97, 8.94, 38.27], [-1.42, 6.2, 36.14], [2.14, 10.69, 36.14], [1.32, 5.26, 36.15], [1.59, 7.93, 36.14], [-2.65, 7.97, 36.25], [3.37, 8.92, 36.25], [2.97, 6.19, 34.09], [-0.04, 6.98, 34.01], [1.31, 12.63, 34.03], [-2.8, 7.9, 34.05], [1.73, 7.98, 33.97], [-1.03, 8.9, 33.96], [-1.42, 6.24, 31.87], [2.08, 10.66, 31.92], [1.29, 5.32, 31.74], [1.53, 7.99, 31.72], [-2.67, 7.99, 31.85], [3.37, 8.87, 31.94], [3.04, 6.35, 29.54], [-0.08, 6.88, 29.67], [1.4, 12.57, 29.74], [-2.88, 7.77, 29.82], [1.72, 7.97, 29.6], [-1.12, 8.84, 29.59]], "largest_force_eV_per_A": 0.046}, "notes_on_the_results": {"warnings": ["Alone, the slab of MgB₄ has states deep in its gap, as a face that isn't fully reconstructed does. Its bare levels, the dipole and the work may therefore be far from a real surface's, and so may the line-up where the crystals hardly bond.", "A negative barrier's size isn't reliable, since the edges were corrected after the charge had settled, and the k-mesh misses the band's extremum. It means that there is little or no barrier, and that the other is about the gap.", "Alone, the slab of MgB₄ has rearranged, moving an atom of Mg by 1.4 Å. Its bare levels are that slab's, and the work is measured against it."], "why_null": "Values of bare_ionisation_energy_eV and bare_electron_affinity_eV that aren't known to be sound are left out."}, "run_times": ["structure search with the learned potential PET-MAD and D3 (232 atoms): 553 s on 16 vCPUs (AMD EPYC).", "r²SCAN+rVV10 potentials and edges of a bulk crystal in our DFT code (20 atoms): 4 s on 16 vCPUs (AMD EPYC).", "HSE06 band edges of a bulk crystal in our DFT code (20 atoms): 6 s on 16 vCPUs (AMD EPYC).", "r²SCAN+rVV10 relaxation of a slab in our DFT code, 3 runs (72 to 232 atoms): 104 to 732 s each on 16 vCPUs (AMD EPYC, Intel Xeon).", "r²SCAN+rVV10 single point of a slab in our DFT code, 3 runs (72 to 232 atoms): 69 to 355 s each on 16 vCPUs (AMD EPYC, Intel Xeon).", "HSE06 band edges of MgB₄, at listed points and over the zone, in our DFT code (20 atoms): 13 s on 16 vCPUs (AMD EPYC)."]}